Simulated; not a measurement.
{"property": "how strain changes a point defect's energies", "host": "zinc-blende InP", "formula": "InP", "defect": "N on a site of P paired with a vacancy of In", "symbol": "N_P–v_In", "method": "Plane-wave PAW DFT, in a supercell of 256 sites with one k-point away from Γ, Gaussian smearing of 0.01 eV and no symmetry, at 0 K and without vibrations, dispersion or spin–orbit coupling. Each charge starts from its own lowest site, structure and spin, which a search of many sites, rebonded shapes and random moves had found in r²SCAN and HSE06, without strain and with an older build. Other low shapes or spins were tried again here, and any that came lower was taken. HSE06 relaxed the atoms to 0.005 eV/Å without strain, and to 0.01 at each strain of the series. DD-r²SCAN and r²SCAN each moved the atoms again, without strain. Each method has its own lattice and elastic constants, and its cutoff's middle is 510 eV in HSE06, 570 eV in DD-r²SCAN and 570 eV in r²SCAN. DD-r²SCAN is a dielectric-dependent global hybrid on r²SCAN, whose 10.3% of exact exchange is the inverse of r²SCAN's optical permittivity. Each relaxed cell was searched for lower electronic states, with an open shell's net spin held. A strained one starts from the unstrained structure and magnetic order, so another form may come lower under strain. Dipoles come from the stress less the perfect supercell's, averaged over the defect's own symmetry. Charged formation energies have Kumagai and Oba's correction, with r²SCAN's static permittivity and its slope in the strain. Their dipoles take the band edge's own slope, in place of the program's estimated offset.", "known_error": "Against measurements, and as a share of their mean size, HSE06 missed the volumes of 12 dopants in Si, Ge, GaAs and diamond by 20% on average, the pressure shifts of 16 levels in Si, Ge, GaAs and InP by 19%, and the traceless dipoles of 6 defects in Si and diamond by 26%, with every clear sign right. Most of those levels' shifts are largely the band's own. No other host was checked, and so no oxide or nitride.", "definitions": "Strain and stress are positive in tension. The conventional cell's a lies along x and its b in the plane of x and y, and tensors are listed as xx, yy, zz, yz, xz and xy. The elastic dipole is minus the formation energy's slope in the strain, with the atoms' chemical potentials fixed. The relaxation volume is that energy's slope in the pressure, where 1 Å³ is 6.24 meV/GPa. It's the crystal's change of volume at a fixed number of sites. An atom's listed neighbours are only its nearest, and may leave out bonds that are over about a tenth longer. So these volumes and the series leave out the new site that a vacancy's atom may take elsewhere, which its formation volume and enthalpy would include. A charged defect's values depend on where its electrons go, and have the Fermi level tied to the valence band's top unless they name the conduction band. Where a strain splits either edge, dipoles and slopes take its mean, while the series takes the highest valence state and the lowest conduction one. Under biaxial strain the crystal is a film on the named plane with a free face, and under uniaxial stress a bar along the named direction with free sides, both by linear elasticity. Slopes are for the printed orientation under each equivalent plane or direction. The series takes at each sign the one that lowers the energy most, as if the defect could turn. Each charge is oriented and turned by itself, so the difference of two charges' printed slopes needn't be a level's.", "notes": ["By the search it can also take the charge +1 and +3, at which it wasn't strained."], "host_crystal": {"space_group": "F-43m", "a_b_c_Å": {"HSE06": [5.902, 5.902, 5.902], "DD-r²SCAN": [5.892, 5.892, 5.892], "r²SCAN": [5.907, 5.907, 5.907]}, "volume_per_atom_Å3": {"HSE06": 25.7, "DD-r²SCAN": 25.57, "r²SCAN": 25.76}, "bulk_modulus_GPa": {"HSE06": 69, "DD-r²SCAN": 71, "r²SCAN": 68}, "elastic_constants_in_HSE06_GPa": {"C11": 100, "C12": 54, "C44": 47}, "band_gap_eV": {"HSE06": 1.36, "DD-r²SCAN": 1.53, "r²SCAN": 1.03}, "gap_under_pressure_meV_per_GPa": {"HSE06": 88.6, "DD-r²SCAN": 87.6, "r²SCAN": 85.4}, "dipole_to_add_per_unit_charge_for_the_conduction_band_in_HSE06_eV": [6.1, 6.1, 6.1, 0.0, 0.0, 0.0]}, "states": [{"charge": -2, "net_spin_μB": 1, "structure_in_HSE06": {"point_group_within_0.04_Å": "m", "in_words": "One N has 3 In at 2.09 to 2.10 Å, and lies 0.44 Å from a site of P, which in the perfect crystal has 4 neighbours at a mean 2.56 Å. A site of In, which in the perfect crystal has 4 neighbours at a mean 2.56 Å, is empty, with 2 P at 2.24 to 2.25 Å, 1 P at 2.70 Å and 1 N at 2.99 Å from its middle. The host's other largest moves are In by 0.36 Å, In by 0.36 Å, In by 0.34 Å and P by 0.32 Å. The largest moments, in μB, are 0.68 on P.", "nearest_atoms_Å": ["N 0.86 -0.86 0.86", "In 1.93 0.61 1.90", "In -0.61 -1.93 1.90", "In 1.91 -1.91 -0.62", "P -2.19 -0.41 -2.14", "P 0.41 2.19 -2.14", "P -2.44 2.44 0.67"]}, "Bader_charges_and_volumes_in_HSE06": "N -1.47 e and 21.7 Å³; the perfect host's In +0.99 e and 21.4 Å³; the perfect host's P -0.99 e and 30.0 Å³", "elastic_dipole_eV": {"HSE06": [-11.6, -11.6, -12.6, -3.2, 3.2, -1.4], "DD-r²SCAN": [-12.3, -12.3, -13.5, -3.2, 3.2, -1.2], "r²SCAN": [-12.5, -12.5, -13.8, -3.3, 3.3, -1.1]}, "relaxation_volume_Å3": {"HSE06": -27.6, "DD-r²SCAN": -28.6, "r²SCAN": -30.4}, "relaxation_volume_with_the_Fermi_level_at_the_conduction_band_Å3": {"HSE06": -56.0, "DD-r²SCAN": -56.6, "r²SCAN": -57.8}, "slopes_of_the_formation_energy": {"meV_per_%_of_biaxial_strain": {"(0 0 1)": {"HSE06": 98, "DD-r²SCAN": 99, "r²SCAN": 100}, "(0 1 0), (1 0 0)": {"HSE06": 118, "DD-r²SCAN": 123, "r²SCAN": 126}}, "meV_per_%_of_strain_under_uniaxial_stress": {"[1 1 0]": {"HSE06": 63, "DD-r²SCAN": 61, "r²SCAN": 61}, "[1 -1 0]": {"HSE06": 34, "DD-r²SCAN": 37, "r²SCAN": 39}, "[1 0 -1], [0 1 1]": {"HSE06": 90, "DD-r²SCAN": 93, "r²SCAN": 96}, "[0 1 -1], [1 0 1]": {"HSE06": 26, "DD-r²SCAN": 29, "r²SCAN": 30}}}}, {"charge": -3, "net_spin_μB": 0, "structure_in_HSE06": {"point_group_within_0.04_Å": "3m", "in_words": "One N has 3 In at 2.09 Å, and lies 0.46 Å from a site of P, which in the perfect crystal has 4 neighbours at a mean 2.56 Å. A site of In, which in the perfect crystal has 4 neighbours at a mean 2.56 Å, is empty, with 3 P at 2.25 Å and 1 N at 3.02 Å from its middle. The host's other largest moves are In by 0.35 Å, In by 0.35 Å, In by 0.35 Å and P by 0.30 Å.", "nearest_atoms_Å": ["N -0.87 0.87 0.87", "In -1.90 1.90 -0.64", "In -1.90 -0.64 1.90", "In 0.64 1.90 1.90", "P -0.42 -2.18 -2.18", "P 2.18 0.42 -2.18", "P 2.18 -2.18 0.42"]}, "Bader_charges_and_volumes_in_HSE06": "N -1.48 e and 21.1 Å³", "elastic_dipole_eV": {"HSE06": [-13.8, -13.8, -13.8, 1.9, -1.9, -1.9], "DD-r²SCAN": [-14.3, -14.3, -14.3, 1.8, -1.8, -1.8], "r²SCAN": [-14.2, -14.2, -14.2, 1.7, -1.7, -1.7]}, "relaxation_volume_Å3": {"HSE06": -31.9, "DD-r²SCAN": -32.2, "r²SCAN": -33.3}, "relaxation_volume_with_the_Fermi_level_at_the_conduction_band_Å3": {"HSE06": -74.4, "DD-r²SCAN": -74.3, "r²SCAN": -74.3}, "slopes_of_the_formation_energy": {"meV_per_%_of_biaxial_strain": {"(0 0 1), (0 1 0), (1 0 0)": {"HSE06": 128, "DD-r²SCAN": 130, "r²SCAN": 129}}, "meV_per_%_of_strain_under_uniaxial_stress": {"[1 1 0], [0 1 -1], [1 0 1]": {"HSE06": 83, "DD-r²SCAN": 82, "r²SCAN": 82}, "[1 -1 0], [1 0 -1], [0 1 1]": {"HSE06": 44, "DD-r²SCAN": 46, "r²SCAN": 46}}}}], "levels": [{"transition": "(-2/-3)", "above_the_valence_band_eV": {"HSE06": 0.88, "DD-r²SCAN": 0.92, "r²SCAN": 0.66}, "growth_of_its_distance_from_the_valence_band_meV_per_GPa": {"HSE06": -27, "DD-r²SCAN": -22, "r²SCAN": -18}, "growth_of_its_distance_from_the_conduction_band_meV_per_GPa": {"HSE06": 115, "DD-r²SCAN": 110, "r²SCAN": 103}}], "agreement_of_the_methods": "Each of the defect's volumes and slopes has 3 methods. Of the 15 that aren't close to zero, they agree on every sign, and their range is a median 6% of the largest size. They agree on the order of the charges' volumes.", "series_in_HSE06": {"hydrostatic_pressure": {"volume_change_%": [-1.5, 0.0, 1.5], "pressure_GPa": [1.08, 0.0, -1.0], "band_gap_eV": [1.456, 1.364, 1.272], "charge_-2": {"change_in_formation_energy_meV": [-196, 0, 166], "mean_distance_from_N_to_its_3_nearest_In_Å": [2.088, 2.094, 2.1], "mean_distance_from_an_empty_site_of_In_to_its_neighbours_Å": [2.485, 2.545, 2.599]}, "charge_-3": {"change_in_formation_energy_meV": [-225, 0, 195], "mean_distance_from_N_to_its_3_nearest_In_Å": [2.085, 2.091, 2.097], "mean_distance_from_an_empty_site_of_In_to_its_neighbours_Å": [2.397, 2.445, 2.493]}, "(-2/-3)_above_the_valence_band_eV": [0.853, 0.882, 0.911]}, "biaxial_strain_on_(0 0 1)_unless_another_is_named": {"strain_%": [-2.0, -1.0, 0.0, 1.0, 2.0], "stress_GPa": [-2.05, -0.99, 0.0, 0.94, 1.82], "volume_change_per_unit_strain": 0.93, "band_gap_eV": [1.398, 1.384, 1.364, 1.24, 1.119], "rise_of_the_valence_top_beyond_its_mean_slope_meV": [75, 36, 0, 66, 127], "what_spin–orbit_coupling_would_add_to_that_rise_meV": [-3, -2, 0, -21, -28], "charge_-2": {"plane": ["(0 1 0)", "(0 1 0)", null, "(0 0 1)", "(0 0 1)"], "change_in_formation_energy_meV": [-454, -206, 0, -44, -98], "mean_distance_from_N_to_its_3_nearest_In_Å": [2.086, 2.09, 2.094, 2.097, 2.101], "mean_distance_from_an_empty_site_of_In_to_its_neighbours_Å": [2.455, 2.505, 2.545, 2.575, 2.609]}, "charge_-3": {"change_in_formation_energy_meV": [-533, -249, 0, -79, -168], "mean_distance_from_N_to_its_3_nearest_In_Å": [2.084, 2.087, 2.091, 2.095, 2.099], "mean_distance_from_an_empty_site_of_In_to_its_neighbours_Å": [2.388, 2.416, 2.445, 2.475, 2.506]}, "(-2/-3)_above_the_valence_band_eV": [0.803, 0.839, 0.882, 0.846, 0.812]}, "uniaxial_stress_along_[1 1 0]_unless_another_is_named": {"strain_%": [-1.0, 0.0, 1.0], "stress_GPa": [-0.97, 0.0, 0.94], "volume_change_per_unit_strain": 0.46, "band_gap_eV": [1.339, 1.364, 1.302], "rise_of_the_valence_top_beyond_its_mean_slope_meV": [51, 0, 32], "what_spin–orbit_coupling_would_add_to_that_rise_meV": [-18, 0, -8], "charge_-2": {"direction": ["[1 0 -1]", null, "[0 1 -1]"], "change_in_formation_energy_meV": [-202, 0, -43], "mean_distance_from_N_to_its_3_nearest_In_Å": [2.091, 2.094, 2.095], "mean_distance_from_an_empty_site_of_In_to_its_neighbours_Å": [2.522, 2.545, 2.56]}, "charge_-3": {"direction": ["[1 1 0]", null, "[1 -1 0]"], "change_in_formation_energy_meV": [-243, 0, -58], "mean_distance_from_N_to_its_3_nearest_In_Å": [2.088, 2.091, 2.092], "mean_distance_from_an_empty_site_of_In_to_its_neighbours_Å": [2.432, 2.445, 2.461]}, "(-2/-3)_above_the_valence_band_eV": [0.841, 0.882, 0.867]}}, "run_times": ["r²SCAN relaxation and search for lower states of the perfect supercell, in the DFT code (256 atoms): 238 s on 32 vCPUs (AMD EPYC).", "r²SCAN relaxation, in the DFT code, 3 runs (255 atoms): 206 to 2,053 s each on 32 vCPUs (AMD EPYC, Intel Xeon).", "HSE06 relaxation and search for lower states of the perfect supercell, in the DFT code (256 atoms): 87 s on one H200.", "HSE06 relaxation and search for lower states, in the DFT code, 2 runs (255 atoms): 112 to 118 s each on one H100.", "HSE06 relaxations and searches for lower states under strain of the perfect supercell, in the DFT code, 6 runs (256 atoms): 165 to 314 s each on one H200.", "HSE06 relaxations and searches for lower states under strain, in the DFT code, 2 runs (255 atoms): 866 to 921 s each on one H100.", "r²SCAN relaxation, in the DFT code, 2 runs (255 atoms): 695 to 757 s each on 16 vCPUs (Intel Xeon).", "HSE06 relaxations and searches for lower states under strain of the perfect supercell, in the DFT code (256 atoms): 186 s on one H100.", "DD-r²SCAN relaxation and search for lower states of the perfect supercell, in the DFT code (256 atoms): 119 s on one H200.", "DD-r²SCAN relaxation and search for lower states, in the DFT code, 2 runs (255 atoms): 149 to 153 s each on one H100.", "r²SCAN relaxation and search for lower states, in the DFT code, 2 runs (255 atoms): 305 to 726 s each on 32 vCPUs (AMD EPYC, Intel Xeon)."]}